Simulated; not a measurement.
{"property": "local vibrational modes of a defect", "host": "hafnon, HfSiO₄", "formula": "HfSiO4", "defect": "Si on a site of Hf", "symbol": "Si_Hf", "charge": "0", "space_group_of_the_host": "I4_1/amd", "series": ["Local modes of an atom on a site of Hf in hafnon, HfSiO₄", "Local modes of Si_Hf in hafnon, HfSiO₄, by charge", "Local modes of Si_Hf(0) across hosts"], "method": "Every value is calculated by DFT, and not measured, in the plane-wave PAW program VASP 6.6.1, and is in the meta-GGA r²SCAN unless it's under another method's name. The cell has 96 sites, on the lattice of r²SCAN in our DFT code, with one mean-value k-point, a cutoff of 500 eV and the PAW files Hf_sv_GW, O_GW_new and Si. Each run began with a rough one in PBEsol. The form and spin that it starts from were the lowest at this charge in HSE06, in a search of many sites, shapes and spins in our DFT code, on an earlier build, in which this charge is stable for some Fermi levels. That leaves out states whose carrier spreads into the host's bands. Such a search misses a lower form in about 4% of cases. r²SCAN relaxed that start, and moved the light atom (Si#1) by ±0.02 Å along three axes. The other force constants began as the perfect supercell's in r²SCAN, with guessed springs for new bonds. Those that a local mode needs were then calculated, by further moves along it, until at least 95% of it lay along calculated moves. That analysis is by our own code. To compare methods, the screened hybrid HSE06 and the GGAs PBEsol and RPBE were each set to relax the defect in that cell, and to move it there along the highest of those modes, up to three (only the highest of a degenerate set), allowing for a small change in their shape. All keep that one lattice. Each method's own would change its values. There is no dispersion term, spin–orbit coupling, temperature or zero-point expansion of the lattice.", "lab_check": "For modes of heavier atoms, r²SCAN passed a check against 45 measured lines in semiconductors, with none in an oxide. It found no mode for one. Its harmonic values of the rest were 2.0% off on average and 9% at worst, and its changes between defects in one host were 8% off, with the right sign in 269 of the 270 that were over 3%. HSE06 was about 2% off, and PBEsol and RPBE 3 to 4% too low. Over both H and heavier atoms, 45 isotope shifts were 4.6% off. Most of the measured lines were read in abstracts, reviews and tables, and no mode in a gap of the host's bands was among them.", "known_error": "In 95 defects in oxides, nitrides and other crystals with wide gaps, a cell of about twice this size changed local modes by 0.5% on average and 2.6% at most, but for one that relaxed otherwise. A 2×2×2 k-mesh changed those of about 120 defects by 0.2% on average and 3% at most. Harder PAW files at 950 eV changed 115 defects' modes by 0.5% on average and 7% at most. Moving every atom changed three defects' by at most 0.2%. A mode near a band's edge can count as local in one cell and not in another, and one can be missed if it's weakly localised, above all in a gap, or if it lies mostly on a displaced neighbour. Under 1,000 cm⁻¹ HSE06's values, which come from its forces, are now and then rough. ", "definitions": "A local mode here lies outside the perfect crystal's phonon bands (over 1% above their top, or in a gap and 2.5% clear of them), and has at least 30% of its kinetic energy on the light atoms and their neighbours. The defect's other atoms may have modes of their own, which are given apart, and only where they were calculated and lie over 2% above the bands. The point group is that of the atoms within about 3 Å of the defect, to 0.05 Å. Modes that it makes degenerate are given as one, at their mean, since the cell's shape and its k-points can split them, and can lower the point group too. Wavenumbers are harmonic unless they're called anharmonic, and are for each element's commonest isotope. Whether a mode shows in infrared absorption or Raman scattering isn't calculated. A light atom's force constants and own wavenumbers are with every other atom held, along its three principal axes, and aren't lines of a spectrum. Its quartiles are those of the wavenumbers among which its kinetic energy along that axis is shared once all atoms move. Inside the host's bands these are rough, since they rest mostly on the perfect crystal's force constants, and are no sharp lines. A small v is a vacancy.", "notes": ["In the search r²SCAN preferred a somewhat different structure, so in r²SCAN this one may be metastable.", "PBEsol has no values, as by our test it relaxed to another structure, or put the unpaired electrons elsewhere.", "RPBE has no values, as by our test it relaxed to another structure, or put the unpaired electrons elsewhere."], "structure_in_r²SCAN": {"shape": "One Si lies 0.64 Å from an 8-fold site of Hf, with 5 O at 1.74 to 1.89 Å and 1 Si at 2.55 Å.", "point_group": "Cs", "atoms_Å": {"Si#1": "0.000 0.000 0.000", "O#2": "0.958 0.001 -1.452", "O#3": "1.551 0.000 0.893", "O#4": "-0.208 -1.776 0.091", "O#5": "-0.208 1.776 0.091", "O#6": "-1.372 0.000 -1.304", "Si#7": "-0.296 0.000 -2.530", "Si#8": "2.807 0.001 2.007", "Si#9": "-0.281 -3.119 -0.909", "Si#10": "-3.533 0.001 2.041"}, "largest_force_left_eV/Å": 0.009}, "electrons_in_r²SCAN": {"net_spin_μB": 0, "least_gap_within_one_spin_at_the_k_point_eV": 5.03, "energies_of_other_net_spins_above_it_unrelaxed_eV": {"2 μB": 5.02}}, "top_of_the_host's_phonon_bands_in_r²SCAN": "1117 cm⁻¹, from the force constants of a perfect cell of 180 sites. Those lack the long-range field of the longest longitudinal optical waves, which may lie higher, or in a gap. Without that field a gap among the optical bands can also close, and a mode in it then isn't listed.", "local_modes": [{"r²SCAN_wavenumber_cm⁻¹": 845, "degeneracy": 1, "lies": "in the gap between the host's phonon bands, from 681 to 877 cm⁻¹", "motion": "It's mostly a motion of other atoms, with under a tenth of its kinetic energy on Si#1.", "shares_of_its_kinetic_energy": {"O#2": 0.12, "Si#10": 0.1, "O#5": 0.09, "Si#7": 0.08, "O#4": 0.08, "O#6": 0.06, "Si#8": 0.03, "Si#9": 0.02}, "moves_for_a_longest_of_1": {"Si#1": "-0.05 -0.01 0.05", "O#2": "0.98 0.00 0.20", "O#3": "0.24 0.00 0.06", "O#4": "-0.05 -0.73 -0.30", "O#5": "-0.05 0.77 -0.31", "O#6": "0.30 0.00 -0.61", "Si#7": "-0.60 0.01 0.09", "Si#8": "-0.35 0.00 0.15", "Si#9": "0.01 0.31 0.14", "Si#10": "-0.68 -0.01 0.06"}, "changes_of_bonds_with_those_moves": {"Si#1–O#2": 0.44, "Si#1–O#3": 0.27, "Si#1–O#4": 0.69, "Si#1–O#5": 0.75, "Si#1–O#6": 0.19}, "by_method_cm⁻¹": {"r²SCAN": 845, "HSE06": 852}, "methods'_range_as_%_of_their_mean": 0.9}, {"r²SCAN_wavenumber_cm⁻¹": 816, "degeneracy": 1, "lies": "in the gap between the host's phonon bands, from 681 to 877 cm⁻¹", "motion": "It's mostly a motion of other atoms, with under a tenth of its kinetic energy on Si#1.", "shares_of_its_kinetic_energy": {"O#4": 0.34, "O#5": 0.32, "Si#9": 0.14}, "moves_for_a_longest_of_1": {"O#2": "0.00 0.08 0.00", "O#3": "0.00 0.12 0.00", "O#4": "-0.06 -0.90 -0.43", "O#5": "0.07 -0.89 0.42", "O#6": "0.00 0.09 0.00", "Si#9": "-0.01 0.46 0.15"}, "changes_of_bonds_with_those_moves": {"Si#1–O#4": 0.9, "Si#1–O#5": -0.89}, "by_method_cm⁻¹": {"r²SCAN": 816, "HSE06": 821}, "methods'_range_as_%_of_their_mean": 0.6}, {"r²SCAN_wavenumber_cm⁻¹": 784, "degeneracy": 1, "lies": "in the gap between the host's phonon bands, from 681 to 877 cm⁻¹", "motion": "It's mostly a motion of other atoms, with under a tenth of its kinetic energy on Si#1.", "shares_of_its_kinetic_energy": {"O#3": 0.3, "O#5": 0.14, "O#4": 0.13, "Si#8": 0.13, "Si#9": 0.06, "O#2": 0.03, "Si#7": 0.03}, "moves_for_a_longest_of_1": {"Si#1": "-0.10 0.00 -0.01", "O#2": "0.31 0.00 0.06", "O#3": "0.78 0.00 0.63", "O#4": "0.01 0.60 0.30", "O#5": "0.01 -0.61 0.30", "O#6": "0.19 0.00 -0.03", "Si#7": "-0.22 0.00 -0.06", "Si#8": "-0.49 0.00 -0.12", "Si#9": "-0.01 -0.32 -0.15"}, "changes_of_bonds_with_those_moves": {"Si#1–O#2": 0.17, "Si#1–O#3": 1.08, "Si#1–O#4": -0.59, "Si#1–O#5": -0.6, "Si#1–O#6": -0.2}, "isotopes_in_r²SCAN": [{"change": "¹⁸O in place of ¹⁶O at O#3", "wavenumber_cm⁻¹": 769, "shift_cm⁻¹": -15.0}], "by_method_cm⁻¹": {"r²SCAN": 784, "HSE06": 785}, "methods'_range_as_%_of_their_mean": 0.2}, {"r²SCAN_wavenumber_cm⁻¹": 720, "degeneracy": 1, "lies": "in the gap between the host's phonon bands, from 681 to 877 cm⁻¹, but so near them that the longest longitudinal optical waves, which the cell lacks, may reach it", "motion": "It's mostly a motion of other atoms, with under a tenth of its kinetic energy on Si#1.", "shares_of_its_kinetic_energy": {"O#2": 0.53, "Si#7": 0.12, "O#6": 0.09, "Si#1": 0.04, "O#4": 0.02, "O#5": 0.02, "Si#8": 0.02}, "moves_for_a_longest_of_1": {"Si#1": "-0.16 0.00 0.13", "O#2": "0.52 0.00 -0.85", "O#3": "-0.16 0.00 -0.07", "O#4": "0.02 0.08 0.19", "O#5": "0.02 -0.07 0.19", "O#6": "-0.40 0.00 -0.10", "Si#7": "0.04 0.00 0.36", "Si#8": "0.13 0.00 0.08", "Si#9": "0.00 -0.07 -0.03"}, "changes_of_bonds_with_those_moves": {"Si#1–O#2": 1.2, "Si#1–O#6": 0.33, "Si#1–Si#7": -0.25}, "isotopes_in_r²SCAN": [{"change": "³⁰Si in place of ²⁸Si at Si#1", "wavenumber_cm⁻¹": 719, "shift_cm⁻¹": -0.9}, {"change": "¹⁸O in place of ¹⁶O at O#2", "wavenumber_cm⁻¹": 702, "shift_cm⁻¹": -18.3}]}], "light_atoms_in_r²SCAN": [{"atom": "Si#1", "neighbours_Å": {"O#2": 1.74, "O#3": 1.79, "O#4": 1.791, "O#5": 1.791, "O#6": 1.893, "Si#7": 2.548}, "principal_axes": [{"axis": "0.08 -0.01 -1.00", "force_constant_eV/Å²": 25.7, "own_wavenumber_cm⁻¹": 500, "quartiles_cm⁻¹": [270, 460, 670]}, {"axis": "0.00 -1.00 0.01", "force_constant_eV/Å²": 23.0, "own_wavenumber_cm⁻¹": 472, "quartiles_cm⁻¹": [330, 450, 540]}, {"axis": "1.00 0.00 0.08", "force_constant_eV/Å²": 16.7, "own_wavenumber_cm⁻¹": 403, "quartiles_cm⁻¹": [230, 370, 400]}]}], "bonds_by_method_Å": {"mean from Si#1 to O#2, O#3, O#4 and O#5": {"r²SCAN": 1.778, "HSE06": 1.766}}, "host_crystal": {"primitive_cell_Å": ["3.2906 3.2906 2.9854", "-3.2906 -3.2906 2.9854", "3.2906 -3.2906 -2.9854"], "supercell_matrices": {"96 sites": [[-2, 0, 0], [0, 0, -2], [-2, -2, -2]]}}, "run_times": ["r²SCAN relaxation, force constants and local modes, in VASP, in the small cell (96 atoms): 8,362 s on 16 vCPUs (AMD EPYC).", "HSE06 relaxation and displacements, in VASP, in the small cell (96 atoms): 5,484 s on 32 vCPUs (Intel Xeon).", "PBEsol relaxation and displacements, in VASP, in the small cell (96 atoms): 1,441 s on 16 vCPUs (AMD EPYC).", "RPBE relaxation and displacements, in VASP, in the small cell (96 atoms): 2,537 s on 16 vCPUs (Intel Xeon).", "r²SCAN single point at another spin, in VASP, in the small cell (96 atoms): 301 s on 16 vCPUs (AMD EPYC)."]}